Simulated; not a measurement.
{"formula": "Y4NiB14", "space_group": "P4/mnc", "property": "Bader charges", "method": {"name": "r²SCAN, with Bader's analysis of the density", "program": "our DFT code", "known_error": "In our tests on over 100 crystals, our DFT code's and VASP's mean charges of an element differed by 0.01 e in the median, and by about 0.3 e at most, in perchlorates, where our DFT code's match a calculation with all the electrons."}, "notes": ["A Bader charge is not an oxidation state: in a salt it's usually smaller, and in an alloy it also counts how the atoms share the space.", "Our own script averages the atoms' charges, and gives any maximum of the density on a bond between two like atoms of a non-metal or metalloid to those atoms.", "Electrons between the atoms, as in an electride, count as an atom's unless the density has a maximum there."], "values": {"mean_charges_e": {"Y": 1.78, "Ni": -0.1, "B": -0.5}, "mean_basin_volumes_Å3": {"Y": 13.2, "Ni": 10.6, "B": 9.5}}, "structure": {"cell": {"a": 7.228, "c": 7.492}, "sites": [["Y", "8h", 0.1937, 0.3311, 0], ["Ni", "2a", 0, 0, 0], ["B", "4e", 0, 0, 0.3886], ["B", "8g", 0.0895, 0.5895, 0.25], ["B", "16i", 0.039, 0.8261, 0.2316]], "relaxed_in": "r²SCAN", "starting_structure": "a guess, made by putting other elements into another crystal's structure, and relaxing or resizing it with learned potentials"}, "ground_state": {"method": "r²SCAN", "program": "our DFT code", "energy_above_hull_meV_per_atom": 0, "magnetic_order": "none"}, "run_times": {"this_property": ["Our DFT code, r²SCAN single point with Bader charges (38 atoms, 250 k-points): 28 s on 16 vCPUs (AMD EPYC)."]}}